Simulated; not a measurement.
{"title": "Diffusion of P through Ta₄N₅, as an interstitial", "series": ["Light impurities in Ta₄N₅, between the sites", "P in conducting nitrides, between the sites"], "method": "Plane-wave PAW DFT in VASP 6.6.1, in a neutral periodic cell of the ideal crystal, of fixed size, with no spin–orbit coupling. The supercells have no spin, though PBEsol tested the guest's main structures for a moment. The learned potentials PET-MAD-S 1.6 and PET-OMat-S 1.0 proposed structures and shaped the optimiser's steps, and give none of the values. r²SCAN relaxed them with quicker settings: a coarse 2×2×2 k-mesh, a smearing of 0.2 eV, a cutoff of 400 eV, and softer PAW datasets, some with fewer semicore shells. Those also gave the guest's force constants, by central differences with the host held still. Its final energies are single points at 500 eV, with the recommended or harder datasets, on a 5×5×5 mesh in the coarse mesh's density (Harris's energy), extrapolated from a smearing of 0.1 eV to none. For those each structure was given any symmetry that it had within 0.1 Å, and stretched to those datasets' lattice, which was relaxed at 800 eV. r²SCAN+rVV10, PBEsol and RPBE gave single points at those structures on the coarse mesh, stretched to each one's own lattice (for r²SCAN+rVV10 only to first order, by the pressure), and take r²SCAN's correction for the mesh and its force constants. Each relaxed its own gases and elements.", "search": "Between them the potentials found 76 forms and tried 328 paths. r²SCAN's runs on those that could matter numbered 116 for single points, 4 for relaxations and 17 for searches for saddles. Each new saddle that converged was followed down to its ends. Twenty random cases were searched again, harder and from another seed but with the same potentials. They gave no path that was over 0.02 eV (1%) lower. The guest may push out a host atom that stays near, but the crystal has no other defect. In a real film, grain boundaries are often much faster than the lattice.", "definitions": "A migration barrier is the highest saddle of the lowest path found on which the guest can travel without end in those directions, over its lowest form. Directions are on the conventional cell's three axes. The diffusivity is a lone interstitial's, from harmonic transition-state theory for each hop found, summed over the crystal's network of them. It counts only the guest's own vibrations, and leaves out the host's, tunnelling, recrossing, expansion, melting and changes of phase. The theory fails where a barrier is under a few kT, and an error of 0.1 eV is 0.75 decades at 400 °C. The activation energy and D₀ are those of the tangent to ln D against 1/kT. The permeability is the interstitials' steady flux times a film's thickness, with 1 bar of each named gas on one side and no guest on the other. It assumes a dilute solution, surfaces in equilibrium with the gases, and that no compound of the guest forms, so under a reactive gas it's only a coefficient, to be scaled down to the guest's real activity. A relaxation volume is the defect's swelling of the crystal at a fixed shape: the rise in the cell's pressure times its volume, over the bulk modulus for an even scaling of the perfect crystal. A free crystal's can differ much where the crystal is anisotropic or its atoms shift under pressure, and a small one even in sign. The strain energy is roughly what the even swelling would release, and hasn't been taken off.", "known_errors": "We found no sound measurement for this sort of guest and host, so these values are unchecked. In tests, a still finer mesh moved barriers by up to 0.04 eV (3%) in eight cases, harder datasets at 600 eV by up to 0.01 eV (1%) in six, and a self-consistent density by as much in five. The fine mesh's own correction can be 0.2 eV (about 10%), so the path that the coarse one chose may not be quite the lowest. The cell's size wasn't tested. Relaxation volumes come from the coarse mesh, and were up to 12% off for five interstitials, and probably about 20% for copper's vacancy, though one doubtful test gave 50%. A hop that seemed to lie well under the highest had only one single point, which can miss its top.", "doubts": ["Some of these results are doubtful; see the notes after them."], "host": {"name": "Ta₄N₅", "structure": "rock salt with ordered vacancies on a fifth of the metal sites", "space_group": "I4/m (87)", "r²SCAN lattice constants, Å": [6.871, 6.871, 4.273], "r²SCAN bulk modulus, under a uniform stretch with no relaxation, GPa": 336, "supercell": "135 sites, about 13 Å or more from their images", "formation energy, eV per atom": {"r²SCAN": -1.24, "r²SCAN+rVV10": -1.31, "PBEsol": -1.26, "RPBE": -0.89}, "r²SCAN mean Bader charges, e": {"Ta": 2.13, "N": -1.7}}, "traps": "In r²SCAN, the N vacancy binds this guest by 3.71 eV. In r²SCAN, the Ta vacancy binds this guest by 1.49 eV. With vacancies in equilibrium, r²SCAN has at most about 10^-7 of the guests as interstitials at 400 °C. So a measured diffusivity would be that much lower, unless the guest moves faster with vacancies, which wasn't calculated. Such traps lower the effective diffusivity, but not the steady permeation by interstitials.", "values": {"migration barrier along [0 0 1], eV": {"static": {"r²SCAN": 3.81, "r²SCAN+rVV10": 3.94, "PBEsol": 3.99, "RPBE": 3.53}, "with zero-point energies": {"r²SCAN": 3.8, "r²SCAN+rVV10": 3.93, "PBEsol": 3.98, "RPBE": 3.52}}, "migration barrier in all three dimensions, eV": {"static": {"r²SCAN": 4.34, "r²SCAN+rVV10": 4.46, "PBEsol": 4.64, "RPBE": 4.19}, "with zero-point energies": {"r²SCAN": 4.34, "r²SCAN+rVV10": 4.47, "PBEsol": 4.63, "RPBE": 4.2}}, "agreement": "r²SCAN, r²SCAN+rVV10, PBEsol and RPBE put the lowest static barrier from 3.53 to 3.99 eV, a spread of 12% of r²SCAN's value.", "diffusivity in the fastest direction": {"direction, in r²SCAN at 400 °C": "along [0 0 1]", "log₁₀ D, with D in m²/s": {"100 °C": {"r²SCAN": -57.6, "r²SCAN+rVV10": -59.3, "PBEsol": -60.1, "RPBE": -53.8}, "400 °C": {"r²SCAN": -34.7, "r²SCAN+rVV10": -35.6, "PBEsol": -36.0, "RPBE": -32.6}, "800 °C": {"r²SCAN": -24.1, "r²SCAN+rVV10": -24.7, "PBEsol": -24.9, "RPBE": -22.8}}, "activation energy at 400 °C, eV": {"r²SCAN": 3.8, "r²SCAN+rVV10": 3.93, "PBEsol": 3.99, "RPBE": 3.52}, "log₁₀ D₀ at 400 °C, with D₀ in m²/s": {"r²SCAN": -6.2, "r²SCAN+rVV10": -6.2, "PBEsol": -6.2, "RPBE": -6.2}}, "diffusivity in the slowest direction": {"direction, in r²SCAN at 400 °C": "within the (0 0 1) plane", "log₁₀ D, with D in m²/s": {"100 °C": {"r²SCAN": -64.5, "r²SCAN+rVV10": -66.2, "PBEsol": -68.4, "RPBE": -62.6}, "400 °C": {"r²SCAN": -38.4, "r²SCAN+rVV10": -39.3, "PBEsol": -40.6, "RPBE": -37.3}, "800 °C": {"r²SCAN": -26.3, "r²SCAN+rVV10": -26.9, "PBEsol": -27.7, "RPBE": -25.6}}, "activation energy at 400 °C, eV": {"r²SCAN": 4.34, "r²SCAN+rVV10": 4.46, "PBEsol": 4.62, "RPBE": 4.19}, "log₁₀ D₀ at 400 °C, with D₀ in m²/s": {"r²SCAN": -5.9, "r²SCAN+rVV10": -5.9, "PBEsol": -6.0, "RPBE": -5.9}}, "log₁₀ of the permeability in the fastest direction, in atoms m⁻¹ s⁻¹": {"under P₂": {"100 °C": {"r²SCAN": -80.2, "r²SCAN+rVV10": -78.5, "PBEsol": -78.6, "RPBE": -80.6}, "400 °C": {"r²SCAN": -36.8, "r²SCAN+rVV10": -35.9, "PBEsol": -35.9, "RPBE": -37.0}, "800 °C": {"r²SCAN": -16.6, "r²SCAN+rVV10": -16.0, "PBEsol": -16.0, "RPBE": -16.8}}, "under PH₃ and H₂": {"100 °C": {"r²SCAN": -86.5, "r²SCAN+rVV10": -84.9, "PBEsol": -86.2, "RPBE": -84.8}, "400 °C": {"r²SCAN": -37.9, "r²SCAN+rVV10": -36.9, "PBEsol": -37.7, "RPBE": -36.9}, "800 °C": {"r²SCAN": -15.2, "r²SCAN+rVV10": -14.6, "PBEsol": -15.1, "RPBE": -14.6}}}}, "the lowest form, in r²SCAN": {"form": "The guest lies 1.22 Å from the nearest site, which is one of N.", "guest's nearest atoms' distances, Å": {"N": [1.87], "Ta": [2.42, 2.42, 2.42, 2.42]}, "guest's Bader charge, e": -0.13, "guest's Bader volume, Å³": 13.2, "quanta of the guest's vibrations, meV": [46, 46, 51], "relaxation volume, Å³": 10.1, "strain energy of the fixed cell, eV": 0.07, "atoms around the guest (x y z from it, Å)": "N 0.00 0.00 -1.87; Ta -0.73 -1.93 -1.27; Ta -1.93 0.73 -1.27; Ta 1.93 -0.73 -1.27; Ta 0.73 1.93 -1.27; N -2.27 0.69 0.96; N -0.69 -2.27 0.96; N 0.69 2.27 0.96; N 2.27 -0.69 0.96; N 0.00 0.00 2.97; N -2.80 -1.29 -1.20; N 1.29 -2.80 -1.20; N -1.29 2.80 -1.20; N 2.80 1.29 -1.20; Ta -2.79 -1.54 0.93; Ta -1.54 2.79 0.93; Ta 1.54 -2.79 0.93; Ta 2.79 1.54 0.93"}, "the highest saddle for travel in all three dimensions, in r²SCAN": {"on a hop in which": "an atom of Ta moves 3.11 Å and the guest moves 1.72 Å", "form": "The guest lies 0.99 Å from the nearest site, which is one of Ta. Site with no atom of its own within 0.7 Å: Ta (1.0 Å from the guest). An atom of Ta (2.4 Å from the guest) lies off the sites, or shares one.", "guest's nearest atoms' distances, Å": {"N": [1.64, 1.7]}, "guest's Bader charge, e": 1.18, "guest's Bader volume, Å³": 10.0, "quanta of the guest's vibrations, meV": [44, 57, 74], "relaxation volume, Å³": 17.1, "strain energy of the fixed cell, eV": 0.2, "atoms around the guest (x y z from it, Å)": "N 1.55 -0.21 -0.50; N -0.67 0.22 1.55; Ta -1.39 1.77 -0.85; Ta 0.52 -2.27 -0.61; N -1.64 -1.90 -0.67; Ta -1.45 -1.90 1.44; N 0.33 2.76 -0.69; N -0.91 0.43 -2.69; Ta -0.03 2.44 1.53; N 0.69 -2.44 1.54; Ta 2.26 1.88 -0.62; N 2.00 1.82 1.48; N -3.14 0.89 -0.66; Ta -2.88 1.13 1.55"}, "path": {"about": "These hops can be repeated without end, with any steps between forms that differ by under 0.35 Å, which are taken to have no barrier and aren't listed. Energies here are r²SCAN's with the quicker settings, which can be 0.1 eV or more off, over form A, which is the lowest. A form with no energy wasn't fully relaxed in DFT, and its shape may be a learned potential's.", "forms": {"A": {"energy, eV": 0.0, "form": "The guest lies 1.22 Å from the nearest site, which is one of N.", "guest's nearest atoms' distances, Å": {"N": [1.87], "Ta": [2.42, 2.42, 2.42, 2.42]}}, "B": {"energy, eV": null, "form": "The guest lies 2.14 Å from the nearest site, which is one of N.", "guest's nearest atoms' distances, Å": {"N": [1.88, 1.89, 1.9, 1.91, 1.92, 1.92]}}, "C": {"energy, eV": null, "form": "The guest lies 1.19 Å from the nearest site, which is one of N. Site with no atom of its own within 0.7 Å: N (1.2 Å from the guest). An atom of N (1.6 Å from the guest) lies off the sites, or shares one.", "guest's nearest atoms' distances, Å": {"N": [1.65]}}, "D": {"energy, eV": 3.12, "form": "The guest is on a site of N, 0.07 Å from its centre. Site with no atom of its own within 0.7 Å: N (3.0 Å from the guest). An atom of N (1.7 Å from the guest) lies off the sites, or shares one. An atom of N (3.8 Å from the guest) lies off the sites, or shares one.", "guest's nearest atoms' distances, Å": {"N": [1.68]}}}, "hops": [{"from": "A", "to": "B", "top, eV": null, "note": "No saddle was shown to join these forms. The path is a learned potential's or a straight one, which DFT checked only by single points."}, {"from": "B", "to": "A", "top, eV": null, "note": "No saddle was shown to join these forms. The path is a learned potential's or a straight one, which DFT checked only by single points."}, {"from": "A", "to": "C", "top, eV": null, "note": "No saddle was shown to join these forms. The path is a learned potential's or a straight one, which DFT checked only by single points."}, {"from": "C", "to": "D", "top, eV": null, "note": "No saddle was shown to join these forms. The path is a learned potential's or a straight one, which DFT checked only by single points."}, {"from": "D", "to": "C", "top, eV": null, "note": "No saddle was shown to join these forms. The path is a learned potential's or a straight one, which DFT checked only by single points."}, {"from": "C", "to": "A", "top, eV": null, "note": "No saddle was shown to join these forms. The path is a learned potential's or a straight one, which DFT checked only by single points."}]}, "notes_on_the_results": {"doubts": ["The hop that limits travel along [0 0 1] has no final energy, so that barrier is rougher.", "At a limiting saddle it's mostly the host's atoms that move, so its prefactor assumes a quantum of 20 meV for them.", "The barrier rests on a hop that DFT checked only by single points, as no descent from a saddle confirmed it. Without that hop the quicker settings give 4.06 eV, in place of 3.68.", "So high a barrier has many rival paths, and may be too high."]}, "run_times": ["a perfect crystal, relaxed in r²SCAN in VASP, 3 runs (1 to 9 atoms): 60 to 4,619 s each on 32 vCPUs (AMD EPYC).", "a perfect crystal, relaxed in PBEsol in VASP, 2 runs (1 to 9 atoms): 65 to 3,890 s each on 32 vCPUs (AMD EPYC, Intel Xeon).", "a perfect crystal, relaxed in RPBE in VASP, 2 runs (1 to 9 atoms): 53 to 4,510 s each on 32 vCPUs (AMD EPYC).", "a perfect crystal, relaxed in r²SCAN+rVV10 in VASP, 2 runs (1 to 9 atoms): 73 to 2,811 s each on 32 vCPUs (AMD EPYC).", "a reference gas, relaxed in r²SCAN in VASP, with its vibrations, 4 runs (2 to 4 atoms): 186 to 377 s each on 16 vCPUs (AMD EPYC).", "a reference gas, relaxed in PBEsol in VASP, with its vibrations, 4 runs (2 to 4 atoms): 65 to 195 s each on 16 vCPUs (AMD EPYC, Intel Xeon).", "a reference gas, relaxed in RPBE in VASP, with its vibrations, 4 runs (2 to 4 atoms): 90 to 185 s each on 16 vCPUs (AMD EPYC).", "a reference gas, relaxed in r²SCAN+rVV10 in VASP, with its vibrations, 4 runs (2 to 4 atoms): 446 to 1,448 s each on 16 vCPUs (AMD EPYC).", "single points in r²SCAN and r²SCAN+rVV10 in VASP, with Bader charges by critic2, and r²SCAN's levels on the fine mesh, 5 runs (135 to 136 atoms): 3,514 to 15,209 s each on 32 vCPUs (AMD EPYC).", "a PBEsol single point in VASP, on the coarse mesh, 5 runs (135 to 136 atoms): 712 to 1,392 s each on 16 vCPUs (AMD EPYC, Intel Xeon).", "a RPBE single point in VASP, on the coarse mesh, 5 runs (135 to 136 atoms): 1,275 to 1,501 s each on 16 vCPUs (AMD EPYC, Intel Xeon).", "a search for forms and paths with the learned potential PET-MAD-S 1.6, which only proposes structures (136 atoms): 3,666 s on 8 vCPUs (AMD EPYC).", "a search for forms and paths with the learned potential PET-OMat-S 1.0, which only proposes structures (136 atoms): 2,296 s on 8 vCPUs (AMD EPYC).", "the choice of the next runs, with any further paths from the learned potential PET-MAD-S 1.6, 15 runs: 2 to 694 s each on 4 vCPUs (AMD EPYC, Intel Xeon).", "a r²SCAN single point in VASP, to screen a proposed structure, 116 runs (136 atoms): 528 to 1,860 s each on 16 vCPUs (AMD EPYC, Intel Xeon).", "a r²SCAN relaxation in VASP, with the guest's force constants, 4 runs (136 atoms): 3,125 to 6,274 s each on 32 vCPUs (AMD EPYC, Intel Xeon).", "a r²SCAN search for a saddle in VASP, with the guest's force constants and a descent to its ends, 11 runs (136 atoms): 3,786 to 26,112 s each on 32 vCPUs (AMD EPYC, Intel Xeon).", "a r²SCAN search for a saddle in VASP, from an elastic band, with the guest's force constants and a descent to its ends, 6 runs (136 atoms): 7,267 to 18,917 s each on 32 vCPUs (AMD EPYC, Intel Xeon).", "the choice of the next runs, with any further paths from the learned potential PET-MAD-S 1.6, 5 runs: 3 to 874 s each on 16 vCPUs (Intel Xeon 6975P-C).", "PBEsol single points in VASP, with and without spin, 2 runs (136 atoms): 1,431 to 2,215 s each on 16 vCPUs (AMD EPYC, Intel Xeon)."]}